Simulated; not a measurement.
{"formula": "Y3Sn7", "space_group": "Cmmm", "property": "plasma frequency and Fermi velocity", "method": {"name": "r²SCAN", "program": "The DFT code and BoltzTraP2 26.3.1", "known_error": "In our tests on 28 metals, its plasma frequencies missed the measured ones by 13% in the median and were mostly too high, most of all in the magnets Fe and FeSn, at 1.7 and 2.6 times the measured."}, "notes": ["BoltzTraP2 interpolated the bands from 6930 irreducible k-points. The sums over the Fermi surface are at 300 K, without spin–orbit coupling. The plasma frequency is Drude's, unscreened. All electrons are taken to have one mean free path λ, which isn't calculated. Correlations that make electrons heavier are left out."], "values": {"plasma_frequency_eV": 3.99, "rms_fermi_velocity_1e5_m_per_s": 6.9, "resistivity_times_mean_free_path_1e-16_ohm_m2": 23.5, "lowest_plasma_frequency_eV": 3.14, "highest_plasma_frequency_eV": 4.56, "resistivity_times_mean_free_path_along_best_axis_1e-16_ohm_m2": 19.4, "resistivity_times_mean_free_path_along_worst_axis_1e-16_ohm_m2": 32.5}, "structure": {"cell": {"a": 4.43, "b": 26.383, "c": 4.475}, "sites": [["Y", "2a", 0, 0, 0], ["Y", "4i", 0, 0.1864, 0], ["Sn", "2c", 0.5, 0, 0.5], ["Sn", "4i", 0, 0.4041, 0], ["Sn", "4j", 0, 0.0962, 0.5], ["Sn", "4j", 0, 0.2876, 0.5]], "relaxed_in": "r²SCAN", "starting_structure": "a guess, made by putting other elements into a known structure and scaling its cell"}, "ground_state": {"method": "r²SCAN", "program": "dft", "energy_above_hull_meV_per_atom": 37, "magnetic_order": "none"}, "notes_on_the_results": {"notes": ["The plasma frequency is 4.56 eV along a, 4.12 along c and 3.14 along b, with a root mean square of 3.99. On their own k-mesh, these sums have 0.33 states per eV and atom at the Fermi level.", "The resistivity times λ is 19.4 × 10⁻¹⁶ Ω m² along a, 21.9 along c and 32.5 along b, with a harmonic mean of 23.5.", "The remaining notes are on the crystal's structure and ground state.", "Another structure of this formula, one built by analogy with a form of Tb₃Sn₇, in space group Cmmm too but with its atoms arranged differently, lies 18 meV per atom below the crystal."]}, "run_times": {"this_property": ["r²SCAN single point with band energies, 14 runs (10 atoms, 243 k-points): from 8 s (bands at 85 k-points) to 67 s (bands at 2,310 k-points) on 16 vCPUs, summing to 6.4 min.", "BoltzTraP2, band interpolation and Boltzmann transport, 5 runs (10 atoms, 6 bands): from 4 s (85 irreducible k-points) to 34 s (2,530 irreducible k-points) on 4 vCPUs (Intel Xeon), summing to 59 s.", "BoltzTraP2, band interpolation and Boltzmann transport (10 atoms, 6 bands, 6,930 irreducible k-points): 5.8 min on 32 vCPUs (AMD EPYC).", "Together these used 4.9 vCPU-hours."]}}